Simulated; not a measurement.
{"series": "Thermal ALD on Mo(321) with O2", "what_changes": "the metal's precursor", "about": "These values are gathered from the members' own records, and the series may have further members that aren't given here. A pair of members is compared in the methods that have both. The methods disagree on it if two put it in opposite orders, each by more than any stated margin, and it's otherwise too close to tell if one is within that margin. Signs are counted likewise. A percentage is null where the mean size is within the margin. Agreement between methods doesn't show that they're right.", "quantities": [{"quantity": "the lowest temperature at which the film grows, limited or not, in K", "methods_and_checks": ["Our own mean-field simulations of thermal ALD on one face of the film, every 25 °C from 50 to 650 °C, with rate constants from plane-wave DFT: rev-vdW-DF2's structures and vibrations, and each functional's single points. Doses are 10 Pa of the precursor for 2 s and 100 Pa of each co-reactant for 10 s. optB88-vdW is close kin to rev-vdW-DF2, and RPBE has no dispersion, which can give a molecule a false barrier to landing. The model has only the film's own surface and buries free carbon only where a quantity says so, so it can miss the decomposition that ends a real window. It assumes that by-products never return, so that an uphill cycle can run, that a dose of Si or B limits itself, and that just one layer of a compound film can react in a cycle, and mixes freely. It also assumes that H and a co-reactant's own species don't crowd the precursor's, though in DFT's layers they do. Many windows rest on that, so a note gives rev-vdW-DF2's value with shared crowding where it differs. Each cycle has its own list of steps, whose choice can change a carbon-bearing precursor's growth hundreds of times, and decide whether there is any. A full layer can jam, since a step's products need their whole size in it, which can give a false lack of growth. Growth can be very sensitive to those sizes: making one residue 7% smaller cut one cycle's a hundredfold, and giving fragments that differ only in H their own sizes, in place of one, moved some onsets by over 200 K, in several functionals alike. Growth counts as the film's where it's near its composition, the precursor doesn't go on depositing with its residues, and no one foreign solid stays favoured, with over one atom a nm² of its foreign elements on the face, through all the doses (in unlimited growth, the precursor's) of the last cycle, or of most of the last ones where they swing. One usually is after some dose, so a real film may be impure. Growth doesn't count as self-limited where a longer dose of the precursor, or of a co-reactant with Al or Zn, was found to raise the deposit steeply, to several layers. All four functionals put every checked deposition from a halide, a carbonyl or RuO4 too far uphill, by about half of its enthalpy's mean size, so a lack of growth, or etching, may be false even where they agree. This model missed our pass mark against published processes (70% of each outcome right, and temperatures within 50 K, better than guessing their median and 75% in order). So did an earlier version, whose cases guided its changes. It ran at its own doses, on flat faces, and is fitted to no case, but wasn't built blind to any. Growth counted, self-limited or not, at any temperature that the paper tried, unless one foreign solid stayed favoured. The figures are rev-vdW-DF2's. Its new cases are too few for a pass. Of 6 processes that grew the metal, it grew it in 3, but all of those are just old cases with one more dose. In 6 that grew an oxide or a nitride, it grew no metal, but nothing else either. For 7 precursors, its temperatures of decomposition were a mean 219 K from the published ones (42% of the absolute temperature; +162 K with its sign), or 120 K (23%; +40 K) if their carbon can become graphite, against 85 K for guessing their median. Many of the published ones are only upper bounds, and one is disputed. On the old cases, which are no test of the changes, it grew the metal in 19 of the 24 that did (RPBE in 4, and rev-vdW-DF2 in 2 if every adsorbate crowds every other), and wrongly in 3 of the 11 that didn't. It was off by 78 K (16%; +58 K) in 18 lowest reported temperatures of growth, against 47 K for guessing, and by 267 K (50%; +255 K) in 8 of decomposition, or 126 K (24%; +37 K) with graphite, against 86 K. Temperatures outside 50 to 650 °C count as those ends, and without graphite 9 of the 15 precursors didn't decompose below 650 °C. Most of the processes that grew the metal burn the ligands of Ru, Rh or Ir, and none confirms the model's growth from a chloride, or of a silicide or an aluminide. The model also missed our pass mark on published processes for Co, Cu, Ni, Pt, W and four nitrides, with no silicide or aluminide among them. They were listed beforehand, but the model was then changed after runs on closely related cycles, and a few weren't calculated. In rev-vdW-DF2 it grew the metal in 13 of 15 that did (7 if every adsorbate crowds every other, and 4 in RPBE), though two of those were only a Cu precursor's own decomposition. The count stayed at 13 until more of nitrogen's steps were added, which made it 14, but that came after these results had been seen, so the gain is no test. It grew the metal in just 2 of 12 more that had been set aside as poorer tests. It grew a conducting nitride in 2 of 10 that did, and only from 450 °C. Of 28 that gave an oxide, another nitride or nothing, it wrongly grew the conductor in 11 (4 with that crowding), and nothing in 14. With O₂ or O₃ as the only co-reactant, all 12 processes of Co, Cu, Ni and W really gave oxides, but it gave the metal in 7. It was off by a mean 122 K (23% of the absolute temperature; +89 K with its sign) in 11 lowest reported temperatures of growth, most of all on the nitrides, against 79 K for guessing their median. In 11 temperatures of decomposition, many only bounds and none on Cu or Ni, it was off by 264 K (51%; +264 K), or 135 K (26%; +84 K) with graphite, against 66 K. Those figures count as 650 °C the 2 that didn't grow below that, and the 7 that didn't decompose (1 with graphite)."], "members": [{"member": "Mo((CH3)3CN)2(N(CH3)2)2", "note": "None up to 923 K in RPBE. With shared crowding, none. At 400 °C rev-vdW-DF2 favours solid MoC after Mo((CH3)3CN)2(N(CH3)2)2, by 0.27 eV an atom; and MoO2 after O2, by 1.51 eV an atom. The model keeps such atoms on top, for another dose to remove, so a real film may be less pure, or that solid. With O2 or O3 alone, all 12 checked published processes of Co, Cu, Ni and W gave oxides, which can't grow in these cycles, so the growth of metallic Mo is probably false. In the model all sites are alike, and each fragment and top has the best place that was found, so on this face every site can act as the step's edge, and the terraces have no paths of their own. The precursor's carbon has no sink in the model's main runs, so any that stays shuts the face, and limits the growth by assumption. A lack of deposition by the precursor alone, or a window's upper end, is therefore no sign that it's stable. In the other limit, if its carbon can also become graphite with no barrier, which may be too easy, the precursor alone first goes on depositing at 325 °C in rev-vdW-DF2. Only bare C atoms and chains become graphite, so any other fragments can jam the face, and delay that by over 100 K. Near or below the simulated amounts of C* and O*, DFT's layers rebuild the face or react, so their saturation is unsure, and a real face may go on reacting.", "r²SCAN+rVV10": 673.0}, {"member": "Mo(C6H6)2", "note": "With shared crowding, none. At 375 °C rev-vdW-DF2 favours solid C after Mo(C6H6)2, by 0.42 eV an atom; and MoO2 after O2, by 1.53 eV an atom. The model keeps such atoms on top, for another dose to remove, so a real film may be less pure, or that solid. With O2 or O3 alone, all 12 checked published processes of Co, Cu, Ni and W gave oxides, which can't grow in these cycles, so the growth of metallic Mo is probably false. In the model all sites are alike, and each fragment and top has the best place that was found, so on this face every site can act as the step's edge, and the terraces have no paths of their own. As the precursor lands, a ligand already lets go of much of its hold on the metal, so its binding includes that, and its first barriers aren't those of the whole molecule. Whether a search finds such a form is partly chance, and can make similar precursors' binding differ by over 2 eV. The precursor's carbon has no sink in the model's main runs, so any that stays shuts the face, and limits the growth by assumption. A lack of deposition by the precursor alone, or a window's upper end, is therefore no sign that it's stable. In the other limit, if its carbon can also become graphite with no barrier, which may be too easy, the precursor alone first goes on depositing at 150 °C in rev-vdW-DF2. Only bare C atoms and chains become graphite, so any other fragments can jam the face, and delay that by over 100 K. MoO3 leaves as fast as its vapour pressure in the model allows at 300 to 350 °C in RPBE. That rate is an upper bound, and the pressure can be several powers of ten off, so any etching, onset or end of growth there is unsure. Near or below the simulated amounts of C* and O*, DFT's layers rebuild the face or react, so their saturation is unsure, and a real face may go on reacting.", "r²SCAN+rVV10": 673.0, "RPBE": 573.0}, {"member": "Mo(CH2CHCH2)Cp(CO)2", "note": "With shared crowding, none. How much of it would form wasn't calculated. At 350 °C rev-vdW-DF2 favours solid C after Mo(CH2CHCH2)Cp(CO)2, by 0.58 eV an atom; and MoO2 after O2, by 1.55 eV an atom. The model keeps such atoms on top, for another dose to remove, so a real film may be less pure, or that solid. With O2 or O3 alone, all 12 checked published processes of Co, Cu, Ni and W gave oxides, which can't grow in these cycles, so the growth of metallic Mo is probably false. In the model all sites are alike, and each fragment and top has the best place that was found, so on this face every site can act as the step's edge, and the terraces have no paths of their own. As the precursor lands, a ligand already lets go of much of its hold on the metal, so its binding includes that, and its first barriers aren't those of the whole molecule. Whether a search finds such a form is partly chance, and can make similar precursors' binding differ by over 2 eV. The precursor's carbon has no sink in the model's main runs, so any that stays shuts the face, and limits the growth by assumption. A lack of deposition by the precursor alone, or a window's upper end, is therefore no sign that it's stable. In the other limit, if its carbon can also become graphite with no barrier, which may be too easy, the precursor alone first goes on depositing at 150 °C in rev-vdW-DF2. Only bare C atoms and chains become graphite, so any other fragments can jam the face, and delay that by over 100 K. MoO3 leaves as fast as its vapour pressure in the model allows at 300 to 375 °C in RPBE. That rate is an upper bound, and the pressure can be several powers of ten off, so any etching, onset or end of growth there is unsure. At 150 °C in r²SCAN+rVV10 the cycles don't settle, but swing, and their mean is given. Such swings need the model's uniform layer, and may not be real. Up to 400 °C the film is etched as MoO3 in only some functionals (350 to 400 °C in RPBE), so that may be their error. At 350 °C that gas's vapour pressure is about 1e-16 Pa in rev-vdW-DF2, 1e-20 Pa in r²SCAN+rVV10, 1e-17 Pa in optB88-vdW and 1e-5 Pa in RPBE. Near or below the simulated amounts of C* and O*, DFT's layers rebuild the face or react, so their saturation is unsure, and a real face may go on reacting.", "rev-vdW-DF2": 573.0, "optB88-vdW": 573.0}, {"member": "Mo(CO)6", "note": "None up to 923 K in rev-vdW-DF2, r²SCAN+rVV10 and optB88-vdW. How much of it would form wasn't calculated. With O2 or O3 alone, all 12 checked published processes of Co, Cu, Ni and W gave oxides, which can't grow in these cycles, so the growth of metallic Mo is probably false. In the model all sites are alike, and each fragment and top has the best place that was found, so on this face every site can act as the step's edge, and the terraces have no paths of their own. The precursor's carbon has no sink in the model's main runs, so any that stays shuts the face, and limits the growth by assumption. A lack of deposition by the precursor alone, or a window's upper end, is therefore no sign that it's stable. In the other limit, if its carbon can also become graphite with no barrier, which may be too easy, the precursor alone first goes on depositing at 100 °C in rev-vdW-DF2. Only bare C atoms and chains become graphite, so any other fragments can jam the face, and delay that by over 100 K. MoO3 leaves as fast as its vapour pressure in the model allows at 300 to 375 °C in RPBE. That rate is an upper bound, and the pressure can be several powers of ten off, so any etching, onset or end of growth there is unsure. Near or below the simulated amounts of C* and O*, DFT's layers rebuild the face or react, so their saturation is unsure, and a real face may go on reacting."}, {"member": "Mo(N(CH3)2)4", "note": "None up to 923 K in RPBE. With shared crowding, none. How much of it would form wasn't calculated. At 375 °C rev-vdW-DF2 favours solid MoC after Mo(N(CH3)2)4, by 0.31 eV an atom; and MoO2 after O2, by 1.53 eV an atom. The model keeps such atoms on top, for another dose to remove, so a real film may be less pure, or that solid. With O2 or O3 alone, all 12 checked published processes of Co, Cu, Ni and W gave oxides, which can't grow in these cycles, so the growth of metallic Mo is probably false. In the model all sites are alike, and each fragment and top has the best place that was found, so on this face every site can act as the step's edge, and the terraces have no paths of their own. The precursor's carbon has no sink in the model's main runs, so any that stays shuts the face, and limits the growth by assumption. A lack of deposition by the precursor alone, or a window's upper end, is therefore no sign that it's stable. In the other limit, if its carbon can also become graphite with no barrier, which may be too easy, the precursor alone first goes on depositing at 300 °C in rev-vdW-DF2. Only bare C atoms and chains become graphite, so any other fragments can jam the face, and delay that by over 100 K. Near or below the simulated amounts of C* and O*, DFT's layers rebuild the face or react, so their saturation is unsure, and a real face may go on reacting.", "r²SCAN+rVV10": 673.0}, {"member": "Mo(PhEt)2", "note": "None up to 923 K in optB88-vdW and RPBE. With shared crowding, none. How much of it would form wasn't calculated. At 375 °C rev-vdW-DF2 favours solid MoC after Mo(PhEt)2, by 0.30 eV an atom; and MoO2 after O2, by 1.53 eV an atom. The model keeps such atoms on top, for another dose to remove, so a real film may be less pure, or that solid. With O2 or O3 alone, all 12 checked published processes of Co, Cu, Ni and W gave oxides, which can't grow in these cycles, so the growth of metallic Mo is probably false. In the model all sites are alike, and each fragment and top has the best place that was found, so on this face every site can act as the step's edge, and the terraces have no paths of their own. As the precursor lands, a ligand already lets go of much of its hold on the metal, so its binding includes that, and its first barriers aren't those of the whole molecule. Whether a search finds such a form is partly chance, and can make similar precursors' binding differ by over 2 eV. The precursor's carbon has no sink in the model's main runs, so any that stays shuts the face, and limits the growth by assumption. A lack of deposition by the precursor alone, or a window's upper end, is therefore no sign that it's stable. Only bare C atoms and chains become graphite, so any other fragments can jam the face, and delay that by over 100 K. MoO3 leaves as fast as its vapour pressure in the model allows at 300 to 375 °C in RPBE. That rate is an upper bound, and the pressure can be several powers of ten off, so any etching, onset or end of growth there is unsure. Growth counts as self-limited at 500 to 525 °C in RPBE, though it's unlimited at a lower temperature. Only thresholds tell the two apart, so it may still rise in step with the dose. Up to 400 °C the film is etched as MoO3 in only some functionals (375 °C in RPBE), so that may be their error. At 375 °C that gas's vapour pressure is about 1e-15 Pa in rev-vdW-DF2, 1e-18 Pa in r²SCAN+rVV10, 1e-16 Pa in optB88-vdW and 1e-4 Pa in RPBE. Near or below the simulated amounts of C* and O*, DFT's layers rebuild the face or react, so their saturation is unsure, and a real face may go on reacting."}, {"member": "MoCl4", "note": "None up to 923 K in rev-vdW-DF2, r²SCAN+rVV10, optB88-vdW and RPBE. In the model all sites are alike, and each fragment and top has the best place that was found, so on this face every site can act as the step's edge, and the terraces have no paths of their own. Near or below the simulated amounts of O*, DFT's layers rebuild the face or react, so their saturation is unsure, and a real face may go on reacting."}, {"member": "MoCl5", "note": "None up to 923 K in rev-vdW-DF2, r²SCAN+rVV10, optB88-vdW and RPBE. In the model all sites are alike, and each fragment and top has the best place that was found, so on this face every site can act as the step's edge, and the terraces have no paths of their own. Near or below the simulated amounts of O*, DFT's layers rebuild the face or react, so their saturation is unsure, and a real face may go on reacting."}, {"member": "MoCp(CO)2(NO)", "note": "With shared crowding, none. How much of it would form wasn't calculated. At 350 °C rev-vdW-DF2 favours solid C after MoCp(CO)2(NO), by 0.80 eV an atom; and MoO2 after O2, by 1.55 eV an atom. The model keeps such atoms on top, for another dose to remove, so a real film may be less pure, or that solid. With O2 or O3 alone, all 12 checked published processes of Co, Cu, Ni and W gave oxides, which can't grow in these cycles, so the growth of metallic Mo is probably false. In the model all sites are alike, and each fragment and top has the best place that was found, so on this face every site can act as the step's edge, and the terraces have no paths of their own. The precursor's carbon has no sink in the model's main runs, so any that stays shuts the face, and limits the growth by assumption. A lack of deposition by the precursor alone, or a window's upper end, is therefore no sign that it's stable. In the other limit, if its carbon can also become graphite with no barrier, which may be too easy, the precursor alone first goes on depositing at 525 °C in rev-vdW-DF2. Only bare C atoms and chains become graphite, so any other fragments can jam the face, and delay that by over 100 K. MoO3 leaves as fast as its vapour pressure in the model allows at 300 to 375 °C in RPBE. That rate is an upper bound, and the pressure can be several powers of ten off, so any etching, onset or end of growth there is unsure. At 250 °C in optB88-vdW, where no growth is given, Mo starts to deposit within 200 more cycles, though perhaps not as the pure film. A functional was run so long at one temperature at most, so growth may start late at others too. At 200 °C in rev-vdW-DF2; 275 °C in optB88-vdW the cycles don't settle, but swing, and their mean is given. Such swings need the model's uniform layer, and may not be real. Near or below the simulated amounts of C*, N* and O*, DFT's layers rebuild the face or react, so their saturation is unsure, and a real face may go on reacting.", "rev-vdW-DF2": 573.0, "optB88-vdW": 598.0, "RPBE": 598.0}, {"member": "MoH2Cp2", "note": "With shared crowding, none. How much of it would form wasn't calculated. At 350 °C rev-vdW-DF2 favours solid C after MoH2Cp2, by 0.66 eV an atom; and MoO2 after O2, by 1.55 eV an atom. The model keeps such atoms on top, for another dose to remove, so a real film may be less pure, or that solid. With O2 or O3 alone, all 12 checked published processes of Co, Cu, Ni and W gave oxides, which can't grow in these cycles, so the growth of metallic Mo is probably false. In the model all sites are alike, and each fragment and top has the best place that was found, so on this face every site can act as the step's edge, and the terraces have no paths of their own. As the precursor lands, a ligand already lets go of much of its hold on the metal, so its binding includes that, and its first barriers aren't those of the whole molecule. Whether a search finds such a form is partly chance, and can make similar precursors' binding differ by over 2 eV. The precursor's carbon has no sink in the model's main runs, so any that stays shuts the face, and limits the growth by assumption. A lack of deposition by the precursor alone, or a window's upper end, is therefore no sign that it's stable. In the other limit, if its carbon can also become graphite with no barrier, which may be too easy, the precursor alone first goes on depositing at 150 °C in rev-vdW-DF2. Only bare C atoms and chains become graphite, so any other fragments can jam the face, and delay that by over 100 K. MoO3 leaves as fast as its vapour pressure in the model allows at 300 to 375 °C in RPBE. That rate is an upper bound, and the pressure can be several powers of ten off, so any etching, onset or end of growth there is unsure. At 100 °C in rev-vdW-DF2 the cycles don't settle, but swing, and their mean is given. Such swings need the model's uniform layer, and may not be real. Up to 400 °C the film is etched as MoO3 in only some functionals (350 to 400 °C in RPBE), so that may be their error. At 350 °C that gas's vapour pressure is about 1e-16 Pa in rev-vdW-DF2, 1e-20 Pa in r²SCAN+rVV10, 1e-17 Pa in optB88-vdW and 1e-5 Pa in RPBE. Near or below the simulated amounts of O*, DFT's layers rebuild the face or react, so their saturation is unsure, and a real face may go on reacting.", "rev-vdW-DF2": 573.0, "optB88-vdW": 573.0, "RPBE": 548.0}, {"member": "MoO2(acac)2", "note": "None up to 923 K in rev-vdW-DF2, r²SCAN+rVV10, optB88-vdW and RPBE. In the model all sites are alike, and each fragment and top has the best place that was found, so on this face every site can act as the step's edge, and the terraces have no paths of their own. As the precursor lands, a ligand already lets go of much of its hold on the metal, so its binding includes that, and its first barriers aren't those of the whole molecule. Whether a search finds such a form is partly chance, and can make similar precursors' binding differ by over 2 eV. The precursor's carbon has no sink in the model's main runs, so any that stays shuts the face, and limits the growth by assumption. A lack of deposition by the precursor alone, or a window's upper end, is therefore no sign that it's stable. In the other limit, if its carbon can also become graphite with no barrier, which may be too easy, the precursor alone first goes on depositing at 500 °C in rev-vdW-DF2. Only bare C atoms and chains become graphite, so any other fragments can jam the face, and delay that by over 100 K. Near or below the simulated amounts of C* and O*, DFT's layers rebuild the face or react, so their saturation is unsure, and a real face may go on reacting."}, {"member": "MoO2Br2", "note": "None up to 923 K in rev-vdW-DF2, r²SCAN+rVV10, optB88-vdW and RPBE. In the model all sites are alike, and each fragment and top has the best place that was found, so on this face every site can act as the step's edge, and the terraces have no paths of their own. Near or below the simulated amounts of O*, DFT's layers rebuild the face or react, so their saturation is unsure, and a real face may go on reacting."}, {"member": "MoO2Cl2", "note": "None up to 923 K in rev-vdW-DF2, r²SCAN+rVV10, optB88-vdW and RPBE. In the model all sites are alike, and each fragment and top has the best place that was found, so on this face every site can act as the step's edge, and the terraces have no paths of their own. Near or below the simulated amounts of O*, DFT's layers rebuild the face or react, so their saturation is unsure, and a real face may go on reacting."}, {"member": "MoO2I2", "note": "None up to 923 K in rev-vdW-DF2, r²SCAN+rVV10, optB88-vdW and RPBE. In RPBE it may lie at a temperature above 673 K whose equations couldn't be integrated. In the model all sites are alike, and each fragment and top has the best place that was found, so on this face every site can act as the step's edge, and the terraces have no paths of their own. MoO3 leaves as fast as its vapour pressure in the model allows at 650 °C in rev-vdW-DF2. That rate is an upper bound, and the pressure can be several powers of ten off, so any etching, onset or end of growth there is unsure. In rev-vdW-DF2 MoO2I2's dose is over 10,000 times its vapour pressure at 50 to 75 °C, so it would probably just condense there. The model doesn't let it, so any growth there may be false. Near or below the simulated amounts of O*, DFT's layers rebuild the face or react, so their saturation is unsure, and a real face may go on reacting."}, {"member": "MoOCl4", "note": "None up to 923 K in rev-vdW-DF2, r²SCAN+rVV10, optB88-vdW and RPBE. In the model all sites are alike, and each fragment and top has the best place that was found, so on this face every site can act as the step's edge, and the terraces have no paths of their own. Near or below the simulated amounts of O*, DFT's layers rebuild the face or react, so their saturation is unsure, and a real face may go on reacting."}]}, {"quantity": "the lowest temperature at which the precursor by itself goes on depositing its metal, or a carbide, nitride, oxide or phosphide of it, in K", "methods_and_checks": ["Our own mean-field simulations of thermal ALD on one face of the film, every 25 °C from 50 to 650 °C, with rate constants from plane-wave DFT: rev-vdW-DF2's structures and vibrations, and each functional's single points. Doses are 10 Pa of the precursor for 2 s and 100 Pa of each co-reactant for 10 s. optB88-vdW is close kin to rev-vdW-DF2, and RPBE has no dispersion, which can give a molecule a false barrier to landing. The model has only the film's own surface and buries free carbon only where a quantity says so, so it can miss the decomposition that ends a real window. It assumes that by-products never return, so that an uphill cycle can run, that a dose of Si or B limits itself, and that just one layer of a compound film can react in a cycle, and mixes freely. It also assumes that H and a co-reactant's own species don't crowd the precursor's, though in DFT's layers they do. Many windows rest on that, so a note gives rev-vdW-DF2's value with shared crowding where it differs. Each cycle has its own list of steps, whose choice can change a carbon-bearing precursor's growth hundreds of times, and decide whether there is any. A full layer can jam, since a step's products need their whole size in it, which can give a false lack of growth. Growth can be very sensitive to those sizes: making one residue 7% smaller cut one cycle's a hundredfold, and giving fragments that differ only in H their own sizes, in place of one, moved some onsets by over 200 K, in several functionals alike. Growth counts as the film's where it's near its composition, the precursor doesn't go on depositing with its residues, and no one foreign solid stays favoured, with over one atom a nm² of its foreign elements on the face, through all the doses (in unlimited growth, the precursor's) of the last cycle, or of most of the last ones where they swing. One usually is after some dose, so a real film may be impure. Growth doesn't count as self-limited where a longer dose of the precursor, or of a co-reactant with Al or Zn, was found to raise the deposit steeply, to several layers. All four functionals put every checked deposition from a halide, a carbonyl or RuO4 too far uphill, by about half of its enthalpy's mean size, so a lack of growth, or etching, may be false even where they agree. This model missed our pass mark against published processes (70% of each outcome right, and temperatures within 50 K, better than guessing their median and 75% in order). So did an earlier version, whose cases guided its changes. It ran at its own doses, on flat faces, and is fitted to no case, but wasn't built blind to any. Growth counted, self-limited or not, at any temperature that the paper tried, unless one foreign solid stayed favoured. The figures are rev-vdW-DF2's. Its new cases are too few for a pass. Of 6 processes that grew the metal, it grew it in 3, but all of those are just old cases with one more dose. In 6 that grew an oxide or a nitride, it grew no metal, but nothing else either. For 7 precursors, its temperatures of decomposition were a mean 219 K from the published ones (42% of the absolute temperature; +162 K with its sign), or 120 K (23%; +40 K) if their carbon can become graphite, against 85 K for guessing their median. Many of the published ones are only upper bounds, and one is disputed. On the old cases, which are no test of the changes, it grew the metal in 19 of the 24 that did (RPBE in 4, and rev-vdW-DF2 in 2 if every adsorbate crowds every other), and wrongly in 3 of the 11 that didn't. It was off by 78 K (16%; +58 K) in 18 lowest reported temperatures of growth, against 47 K for guessing, and by 267 K (50%; +255 K) in 8 of decomposition, or 126 K (24%; +37 K) with graphite, against 86 K. Temperatures outside 50 to 650 °C count as those ends, and without graphite 9 of the 15 precursors didn't decompose below 650 °C. Most of the processes that grew the metal burn the ligands of Ru, Rh or Ir, and none confirms the model's growth from a chloride, or of a silicide or an aluminide. The model also missed our pass mark on published processes for Co, Cu, Ni, Pt, W and four nitrides, with no silicide or aluminide among them. They were listed beforehand, but the model was then changed after runs on closely related cycles, and a few weren't calculated. In rev-vdW-DF2 it grew the metal in 13 of 15 that did (7 if every adsorbate crowds every other, and 4 in RPBE), though two of those were only a Cu precursor's own decomposition. The count stayed at 13 until more of nitrogen's steps were added, which made it 14, but that came after these results had been seen, so the gain is no test. It grew the metal in just 2 of 12 more that had been set aside as poorer tests. It grew a conducting nitride in 2 of 10 that did, and only from 450 °C. Of 28 that gave an oxide, another nitride or nothing, it wrongly grew the conductor in 11 (4 with that crowding), and nothing in 14. With O₂ or O₃ as the only co-reactant, all 12 processes of Co, Cu, Ni and W really gave oxides, but it gave the metal in 7. It was off by a mean 122 K (23% of the absolute temperature; +89 K with its sign) in 11 lowest reported temperatures of growth, most of all on the nitrides, against 79 K for guessing their median. In 11 temperatures of decomposition, many only bounds and none on Cu or Ni, it was off by 264 K (51%; +264 K), or 135 K (26%; +84 K) with graphite, against 66 K. Those figures count as 650 °C the 2 that didn't grow below that, and the 7 that didn't decompose (1 with graphite)."], "members": [{"member": "Mo((CH3)3CN)2(N(CH3)2)2", "note": "No temperature can be given in rev-vdW-DF2, r²SCAN+rVV10, optB88-vdW and RPBE. In the model all sites are alike, and each fragment and top has the best place that was found, so on this face every site can act as the step's edge, and the terraces have no paths of their own. The precursor's carbon has no sink in the model's main runs, so any that stays shuts the face, and limits the growth by assumption. A lack of deposition by the precursor alone, or a window's upper end, is therefore no sign that it's stable. In the other limit, if its carbon can also become graphite with no barrier, which may be too easy, the precursor alone first goes on depositing at 325 °C in rev-vdW-DF2. Only bare C atoms and chains become graphite, so any other fragments can jam the face, and delay that by over 100 K. Near or below the simulated amounts of C*, DFT's layers rebuild the face or react, so their saturation is unsure, and a real face may go on reacting."}, {"member": "Mo(C6H6)2", "note": "No temperature can be given in rev-vdW-DF2 and r²SCAN+rVV10. In the model all sites are alike, and each fragment and top has the best place that was found, so on this face every site can act as the step's edge, and the terraces have no paths of their own. As the precursor lands, a ligand already lets go of much of its hold on the metal, so its binding includes that, and its first barriers aren't those of the whole molecule. Whether a search finds such a form is partly chance, and can make similar precursors' binding differ by over 2 eV. The precursor's carbon has no sink in the model's main runs, so any that stays shuts the face, and limits the growth by assumption. A lack of deposition by the precursor alone, or a window's upper end, is therefore no sign that it's stable. In the other limit, if its carbon can also become graphite with no barrier, which may be too easy, the precursor alone first goes on depositing at 150 °C in rev-vdW-DF2. Only bare C atoms and chains become graphite, so any other fragments can jam the face, and delay that by over 100 K. Near or below the simulated amounts of C*, DFT's layers rebuild the face or react, so their saturation is unsure, and a real face may go on reacting."}, {"member": "Mo(CH2CHCH2)Cp(CO)2", "note": "No temperature can be given in rev-vdW-DF2, r²SCAN+rVV10, optB88-vdW and RPBE. In the model all sites are alike, and each fragment and top has the best place that was found, so on this face every site can act as the step's edge, and the terraces have no paths of their own. As the precursor lands, a ligand already lets go of much of its hold on the metal, so its binding includes that, and its first barriers aren't those of the whole molecule. Whether a search finds such a form is partly chance, and can make similar precursors' binding differ by over 2 eV. The precursor's carbon has no sink in the model's main runs, so any that stays shuts the face, and limits the growth by assumption. A lack of deposition by the precursor alone, or a window's upper end, is therefore no sign that it's stable. In the other limit, if its carbon can also become graphite with no barrier, which may be too easy, the precursor alone first goes on depositing at 150 °C in rev-vdW-DF2. Only bare C atoms and chains become graphite, so any other fragments can jam the face, and delay that by over 100 K. Near or below the simulated amounts of C* and O*, DFT's layers rebuild the face or react, so their saturation is unsure, and a real face may go on reacting."}, {"member": "Mo(CO)6", "note": "Perhaps lower in RPBE. In the model all sites are alike, and each fragment and top has the best place that was found, so on this face every site can act as the step's edge, and the terraces have no paths of their own. The precursor's carbon has no sink in the model's main runs, so any that stays shuts the face, and limits the growth by assumption. A lack of deposition by the precursor alone, or a window's upper end, is therefore no sign that it's stable. In the other limit, if its carbon can also become graphite with no barrier, which may be too easy, the precursor alone first goes on depositing at 100 °C in rev-vdW-DF2. Only bare C atoms and chains become graphite, so any other fragments can jam the face, and delay that by over 100 K. Near or below the simulated amounts of C* and O*, DFT's layers rebuild the face or react, so their saturation is unsure, and a real face may go on reacting."}, {"member": "Mo(N(CH3)2)4", "note": "No temperature can be given in rev-vdW-DF2, r²SCAN+rVV10, optB88-vdW and RPBE. In the model all sites are alike, and each fragment and top has the best place that was found, so on this face every site can act as the step's edge, and the terraces have no paths of their own. The precursor's carbon has no sink in the model's main runs, so any that stays shuts the face, and limits the growth by assumption. A lack of deposition by the precursor alone, or a window's upper end, is therefore no sign that it's stable. In the other limit, if its carbon can also become graphite with no barrier, which may be too easy, the precursor alone first goes on depositing at 300 °C in rev-vdW-DF2. Only bare C atoms and chains become graphite, so any other fragments can jam the face, and delay that by over 100 K. Near or below the simulated amounts of C*, DFT's layers rebuild the face or react, so their saturation is unsure, and a real face may go on reacting."}, {"member": "Mo(PhEt)2", "note": "No temperature can be given in rev-vdW-DF2 and r²SCAN+rVV10. Perhaps lower in RPBE. In the model all sites are alike, and each fragment and top has the best place that was found, so on this face every site can act as the step's edge, and the terraces have no paths of their own. As the precursor lands, a ligand already lets go of much of its hold on the metal, so its binding includes that, and its first barriers aren't those of the whole molecule. Whether a search finds such a form is partly chance, and can make similar precursors' binding differ by over 2 eV. The precursor's carbon has no sink in the model's main runs, so any that stays shuts the face, and limits the growth by assumption. A lack of deposition by the precursor alone, or a window's upper end, is therefore no sign that it's stable. Only bare C atoms and chains become graphite, so any other fragments can jam the face, and delay that by over 100 K. Near or below the simulated amounts of C*, DFT's layers rebuild the face or react, so their saturation is unsure, and a real face may go on reacting."}, {"member": "MoCl4", "note": "None up to 923 K in rev-vdW-DF2, r²SCAN+rVV10, optB88-vdW and RPBE. In the model all sites are alike, and each fragment and top has the best place that was found, so on this face every site can act as the step's edge, and the terraces have no paths of their own."}, {"member": "MoCl5", "note": "None up to 923 K in rev-vdW-DF2, r²SCAN+rVV10, optB88-vdW and RPBE. In the model all sites are alike, and each fragment and top has the best place that was found, so on this face every site can act as the step's edge, and the terraces have no paths of their own."}, {"member": "MoCp(CO)2(NO)", "note": "No temperature can be given in rev-vdW-DF2, r²SCAN+rVV10, optB88-vdW and RPBE. In the model all sites are alike, and each fragment and top has the best place that was found, so on this face every site can act as the step's edge, and the terraces have no paths of their own. The precursor's carbon has no sink in the model's main runs, so any that stays shuts the face, and limits the growth by assumption. A lack of deposition by the precursor alone, or a window's upper end, is therefore no sign that it's stable. In the other limit, if its carbon can also become graphite with no barrier, which may be too easy, the precursor alone first goes on depositing at 525 °C in rev-vdW-DF2. Only bare C atoms and chains become graphite, so any other fragments can jam the face, and delay that by over 100 K. Near or below the simulated amounts of C*, N* and O*, DFT's layers rebuild the face or react, so their saturation is unsure, and a real face may go on reacting."}, {"member": "MoH2Cp2", "note": "No temperature can be given in rev-vdW-DF2, r²SCAN+rVV10, optB88-vdW and RPBE. In the model all sites are alike, and each fragment and top has the best place that was found, so on this face every site can act as the step's edge, and the terraces have no paths of their own. As the precursor lands, a ligand already lets go of much of its hold on the metal, so its binding includes that, and its first barriers aren't those of the whole molecule. Whether a search finds such a form is partly chance, and can make similar precursors' binding differ by over 2 eV. The precursor's carbon has no sink in the model's main runs, so any that stays shuts the face, and limits the growth by assumption. A lack of deposition by the precursor alone, or a window's upper end, is therefore no sign that it's stable. In the other limit, if its carbon can also become graphite with no barrier, which may be too easy, the precursor alone first goes on depositing at 150 °C in rev-vdW-DF2. Only bare C atoms and chains become graphite, so any other fragments can jam the face, and delay that by over 100 K."}, {"member": "MoO2(acac)2", "note": "No temperature can be given in rev-vdW-DF2, r²SCAN+rVV10, optB88-vdW and RPBE. In the model all sites are alike, and each fragment and top has the best place that was found, so on this face every site can act as the step's edge, and the terraces have no paths of their own. As the precursor lands, a ligand already lets go of much of its hold on the metal, so its binding includes that, and its first barriers aren't those of the whole molecule. Whether a search finds such a form is partly chance, and can make similar precursors' binding differ by over 2 eV. The precursor's carbon has no sink in the model's main runs, so any that stays shuts the face, and limits the growth by assumption. A lack of deposition by the precursor alone, or a window's upper end, is therefore no sign that it's stable. In the other limit, if its carbon can also become graphite with no barrier, which may be too easy, the precursor alone first goes on depositing at 500 °C in rev-vdW-DF2. Only bare C atoms and chains become graphite, so any other fragments can jam the face, and delay that by over 100 K. Near or below the simulated amounts of C* and O*, DFT's layers rebuild the face or react, so their saturation is unsure, and a real face may go on reacting."}, {"member": "MoO2Br2", "note": "None up to 923 K in rev-vdW-DF2, r²SCAN+rVV10, optB88-vdW and RPBE. In the model all sites are alike, and each fragment and top has the best place that was found, so on this face every site can act as the step's edge, and the terraces have no paths of their own. Near or below the simulated amounts of O*, DFT's layers rebuild the face or react, so their saturation is unsure, and a real face may go on reacting."}, {"member": "MoO2Cl2", "note": "None up to 923 K in rev-vdW-DF2, r²SCAN+rVV10, optB88-vdW and RPBE. In the model all sites are alike, and each fragment and top has the best place that was found, so on this face every site can act as the step's edge, and the terraces have no paths of their own. Near or below the simulated amounts of O*, DFT's layers rebuild the face or react, so their saturation is unsure, and a real face may go on reacting."}, {"member": "MoO2I2", "note": "None up to 923 K in r²SCAN+rVV10 and RPBE. In RPBE it may lie at a temperature above 673 K whose equations couldn't be integrated. In the model all sites are alike, and each fragment and top has the best place that was found, so on this face every site can act as the step's edge, and the terraces have no paths of their own. MoO3 leaves as fast as its vapour pressure in the model allows at 650 °C in rev-vdW-DF2. That rate is an upper bound, and the pressure can be several powers of ten off, so any etching, onset or end of growth there is unsure. In rev-vdW-DF2 MoO2I2's dose is over 10,000 times its vapour pressure at 50 to 75 °C, so it would probably just condense there. The model doesn't let it, so any growth there may be false. Near or below the simulated amounts of O*, DFT's layers rebuild the face or react, so their saturation is unsure, and a real face may go on reacting."}, {"member": "MoOCl4", "note": "None up to 923 K in rev-vdW-DF2, r²SCAN+rVV10, optB88-vdW and RPBE. In the model all sites are alike, and each fragment and top has the best place that was found, so on this face every site can act as the step's edge, and the terraces have no paths of their own. Near or below the simulated amounts of O*, DFT's layers rebuild the face or react, so their saturation is unsure, and a real face may go on reacting."}]}, {"quantity": "the lowest temperature at which one dose of the precursor by itself leaves a C atom a nm² in broken ligands, in K", "methods_and_checks": ["Our own mean-field simulations of thermal ALD on one face of the film, every 25 °C from 50 to 650 °C, with rate constants from plane-wave DFT: rev-vdW-DF2's structures and vibrations, and each functional's single points. Doses are 10 Pa of the precursor for 2 s and 100 Pa of each co-reactant for 10 s. optB88-vdW is close kin to rev-vdW-DF2, and RPBE has no dispersion, which can give a molecule a false barrier to landing. The model has only the film's own surface and buries free carbon only where a quantity says so, so it can miss the decomposition that ends a real window. It assumes that by-products never return, so that an uphill cycle can run, that a dose of Si or B limits itself, and that just one layer of a compound film can react in a cycle, and mixes freely. It also assumes that H and a co-reactant's own species don't crowd the precursor's, though in DFT's layers they do. Many windows rest on that, so a note gives rev-vdW-DF2's value with shared crowding where it differs. Each cycle has its own list of steps, whose choice can change a carbon-bearing precursor's growth hundreds of times, and decide whether there is any. A full layer can jam, since a step's products need their whole size in it, which can give a false lack of growth. Growth can be very sensitive to those sizes: making one residue 7% smaller cut one cycle's a hundredfold, and giving fragments that differ only in H their own sizes, in place of one, moved some onsets by over 200 K, in several functionals alike. Growth counts as the film's where it's near its composition, the precursor doesn't go on depositing with its residues, and no one foreign solid stays favoured, with over one atom a nm² of its foreign elements on the face, through all the doses (in unlimited growth, the precursor's) of the last cycle, or of most of the last ones where they swing. One usually is after some dose, so a real film may be impure. Growth doesn't count as self-limited where a longer dose of the precursor, or of a co-reactant with Al or Zn, was found to raise the deposit steeply, to several layers. All four functionals put every checked deposition from a halide, a carbonyl or RuO4 too far uphill, by about half of its enthalpy's mean size, so a lack of growth, or etching, may be false even where they agree. This model missed our pass mark against published processes (70% of each outcome right, and temperatures within 50 K, better than guessing their median and 75% in order). So did an earlier version, whose cases guided its changes. It ran at its own doses, on flat faces, and is fitted to no case, but wasn't built blind to any. Growth counted, self-limited or not, at any temperature that the paper tried, unless one foreign solid stayed favoured. The figures are rev-vdW-DF2's. Its new cases are too few for a pass. Of 6 processes that grew the metal, it grew it in 3, but all of those are just old cases with one more dose. In 6 that grew an oxide or a nitride, it grew no metal, but nothing else either. For 7 precursors, its temperatures of decomposition were a mean 219 K from the published ones (42% of the absolute temperature; +162 K with its sign), or 120 K (23%; +40 K) if their carbon can become graphite, against 85 K for guessing their median. Many of the published ones are only upper bounds, and one is disputed. On the old cases, which are no test of the changes, it grew the metal in 19 of the 24 that did (RPBE in 4, and rev-vdW-DF2 in 2 if every adsorbate crowds every other), and wrongly in 3 of the 11 that didn't. It was off by 78 K (16%; +58 K) in 18 lowest reported temperatures of growth, against 47 K for guessing, and by 267 K (50%; +255 K) in 8 of decomposition, or 126 K (24%; +37 K) with graphite, against 86 K. Temperatures outside 50 to 650 °C count as those ends, and without graphite 9 of the 15 precursors didn't decompose below 650 °C. Most of the processes that grew the metal burn the ligands of Ru, Rh or Ir, and none confirms the model's growth from a chloride, or of a silicide or an aluminide. The model also missed our pass mark on published processes for Co, Cu, Ni, Pt, W and four nitrides, with no silicide or aluminide among them. They were listed beforehand, but the model was then changed after runs on closely related cycles, and a few weren't calculated. In rev-vdW-DF2 it grew the metal in 13 of 15 that did (7 if every adsorbate crowds every other, and 4 in RPBE), though two of those were only a Cu precursor's own decomposition. The count stayed at 13 until more of nitrogen's steps were added, which made it 14, but that came after these results had been seen, so the gain is no test. It grew the metal in just 2 of 12 more that had been set aside as poorer tests. It grew a conducting nitride in 2 of 10 that did, and only from 450 °C. Of 28 that gave an oxide, another nitride or nothing, it wrongly grew the conductor in 11 (4 with that crowding), and nothing in 14. With O₂ or O₃ as the only co-reactant, all 12 processes of Co, Cu, Ni and W really gave oxides, but it gave the metal in 7. It was off by a mean 122 K (23% of the absolute temperature; +89 K with its sign) in 11 lowest reported temperatures of growth, most of all on the nitrides, against 79 K for guessing their median. In 11 temperatures of decomposition, many only bounds and none on Cu or Ni, it was off by 264 K (51%; +264 K), or 135 K (26%; +84 K) with graphite, against 66 K. Those figures count as 650 °C the 2 that didn't grow below that, and the 7 that didn't decompose (1 with graphite)."], "members": [{"member": "Mo((CH3)3CN)2(N(CH3)2)2", "note": "Perhaps lower in rev-vdW-DF2, r²SCAN+rVV10, optB88-vdW and RPBE. In the model all sites are alike, and each fragment and top has the best place that was found, so on this face every site can act as the step's edge, and the terraces have no paths of their own. The precursor's carbon has no sink in the model's main runs, so any that stays shuts the face, and limits the growth by assumption. A lack of deposition by the precursor alone, or a window's upper end, is therefore no sign that it's stable. In the other limit, if its carbon can also become graphite with no barrier, which may be too easy, the precursor alone first goes on depositing at 325 °C in rev-vdW-DF2. Only bare C atoms and chains become graphite, so any other fragments can jam the face, and delay that by over 100 K. Near or below the simulated amounts of C*, DFT's layers rebuild the face or react, so their saturation is unsure, and a real face may go on reacting."}, {"member": "Mo(C6H6)2", "note": "Perhaps lower in rev-vdW-DF2, r²SCAN+rVV10, optB88-vdW and RPBE. In the model all sites are alike, and each fragment and top has the best place that was found, so on this face every site can act as the step's edge, and the terraces have no paths of their own. As the precursor lands, a ligand already lets go of much of its hold on the metal, so its binding includes that, and its first barriers aren't those of the whole molecule. Whether a search finds such a form is partly chance, and can make similar precursors' binding differ by over 2 eV. The precursor's carbon has no sink in the model's main runs, so any that stays shuts the face, and limits the growth by assumption. A lack of deposition by the precursor alone, or a window's upper end, is therefore no sign that it's stable. In the other limit, if its carbon can also become graphite with no barrier, which may be too easy, the precursor alone first goes on depositing at 150 °C in rev-vdW-DF2. Only bare C atoms and chains become graphite, so any other fragments can jam the face, and delay that by over 100 K. Near or below the simulated amounts of C*, DFT's layers rebuild the face or react, so their saturation is unsure, and a real face may go on reacting."}, {"member": "Mo(CH2CHCH2)Cp(CO)2", "note": "Perhaps lower in rev-vdW-DF2, r²SCAN+rVV10, optB88-vdW and RPBE. In the model all sites are alike, and each fragment and top has the best place that was found, so on this face every site can act as the step's edge, and the terraces have no paths of their own. As the precursor lands, a ligand already lets go of much of its hold on the metal, so its binding includes that, and its first barriers aren't those of the whole molecule. Whether a search finds such a form is partly chance, and can make similar precursors' binding differ by over 2 eV. The precursor's carbon has no sink in the model's main runs, so any that stays shuts the face, and limits the growth by assumption. A lack of deposition by the precursor alone, or a window's upper end, is therefore no sign that it's stable. In the other limit, if its carbon can also become graphite with no barrier, which may be too easy, the precursor alone first goes on depositing at 150 °C in rev-vdW-DF2. Only bare C atoms and chains become graphite, so any other fragments can jam the face, and delay that by over 100 K. Near or below the simulated amounts of C* and O*, DFT's layers rebuild the face or react, so their saturation is unsure, and a real face may go on reacting."}, {"member": "Mo(CO)6", "note": "Perhaps lower in RPBE. In the model all sites are alike, and each fragment and top has the best place that was found, so on this face every site can act as the step's edge, and the terraces have no paths of their own. The precursor's carbon has no sink in the model's main runs, so any that stays shuts the face, and limits the growth by assumption. A lack of deposition by the precursor alone, or a window's upper end, is therefore no sign that it's stable. In the other limit, if its carbon can also become graphite with no barrier, which may be too easy, the precursor alone first goes on depositing at 100 °C in rev-vdW-DF2. Only bare C atoms and chains become graphite, so any other fragments can jam the face, and delay that by over 100 K. Near or below the simulated amounts of C* and O*, DFT's layers rebuild the face or react, so their saturation is unsure, and a real face may go on reacting.", "rev-vdW-DF2": 348.0, "optB88-vdW": 348.0}, {"member": "Mo(N(CH3)2)4", "note": "Perhaps lower in rev-vdW-DF2, r²SCAN+rVV10, optB88-vdW and RPBE. In the model all sites are alike, and each fragment and top has the best place that was found, so on this face every site can act as the step's edge, and the terraces have no paths of their own. The precursor's carbon has no sink in the model's main runs, so any that stays shuts the face, and limits the growth by assumption. A lack of deposition by the precursor alone, or a window's upper end, is therefore no sign that it's stable. In the other limit, if its carbon can also become graphite with no barrier, which may be too easy, the precursor alone first goes on depositing at 300 °C in rev-vdW-DF2. Only bare C atoms and chains become graphite, so any other fragments can jam the face, and delay that by over 100 K. Near or below the simulated amounts of C*, DFT's layers rebuild the face or react, so their saturation is unsure, and a real face may go on reacting."}, {"member": "Mo(PhEt)2", "note": "Perhaps lower in RPBE. In the model all sites are alike, and each fragment and top has the best place that was found, so on this face every site can act as the step's edge, and the terraces have no paths of their own. As the precursor lands, a ligand already lets go of much of its hold on the metal, so its binding includes that, and its first barriers aren't those of the whole molecule. Whether a search finds such a form is partly chance, and can make similar precursors' binding differ by over 2 eV. The precursor's carbon has no sink in the model's main runs, so any that stays shuts the face, and limits the growth by assumption. A lack of deposition by the precursor alone, or a window's upper end, is therefore no sign that it's stable. Only bare C atoms and chains become graphite, so any other fragments can jam the face, and delay that by over 100 K. Near or below the simulated amounts of C*, DFT's layers rebuild the face or react, so their saturation is unsure, and a real face may go on reacting."}, {"member": "MoCp(CO)2(NO)", "note": "Perhaps lower in rev-vdW-DF2, r²SCAN+rVV10 and optB88-vdW. In the model all sites are alike, and each fragment and top has the best place that was found, so on this face every site can act as the step's edge, and the terraces have no paths of their own. The precursor's carbon has no sink in the model's main runs, so any that stays shuts the face, and limits the growth by assumption. A lack of deposition by the precursor alone, or a window's upper end, is therefore no sign that it's stable. In the other limit, if its carbon can also become graphite with no barrier, which may be too easy, the precursor alone first goes on depositing at 525 °C in rev-vdW-DF2. Only bare C atoms and chains become graphite, so any other fragments can jam the face, and delay that by over 100 K. Near or below the simulated amounts of C*, N* and O*, DFT's layers rebuild the face or react, so their saturation is unsure, and a real face may go on reacting."}, {"member": "MoH2Cp2", "note": "Perhaps lower in rev-vdW-DF2, r²SCAN+rVV10, optB88-vdW and RPBE. In the model all sites are alike, and each fragment and top has the best place that was found, so on this face every site can act as the step's edge, and the terraces have no paths of their own. As the precursor lands, a ligand already lets go of much of its hold on the metal, so its binding includes that, and its first barriers aren't those of the whole molecule. Whether a search finds such a form is partly chance, and can make similar precursors' binding differ by over 2 eV. The precursor's carbon has no sink in the model's main runs, so any that stays shuts the face, and limits the growth by assumption. A lack of deposition by the precursor alone, or a window's upper end, is therefore no sign that it's stable. In the other limit, if its carbon can also become graphite with no barrier, which may be too easy, the precursor alone first goes on depositing at 150 °C in rev-vdW-DF2. Only bare C atoms and chains become graphite, so any other fragments can jam the face, and delay that by over 100 K."}, {"member": "MoO2(acac)2", "note": "Perhaps lower in rev-vdW-DF2, r²SCAN+rVV10, optB88-vdW and RPBE. In the model all sites are alike, and each fragment and top has the best place that was found, so on this face every site can act as the step's edge, and the terraces have no paths of their own. As the precursor lands, a ligand already lets go of much of its hold on the metal, so its binding includes that, and its first barriers aren't those of the whole molecule. Whether a search finds such a form is partly chance, and can make similar precursors' binding differ by over 2 eV. The precursor's carbon has no sink in the model's main runs, so any that stays shuts the face, and limits the growth by assumption. A lack of deposition by the precursor alone, or a window's upper end, is therefore no sign that it's stable. In the other limit, if its carbon can also become graphite with no barrier, which may be too easy, the precursor alone first goes on depositing at 500 °C in rev-vdW-DF2. Only bare C atoms and chains become graphite, so any other fragments can jam the face, and delay that by over 100 K. Near or below the simulated amounts of C* and O*, DFT's layers rebuild the face or react, so their saturation is unsure, and a real face may go on reacting."}]}, {"quantity": "the lowest temperature at which the precursor by itself goes on depositing if its carbon can also become graphite with no barrier, in K", "methods_and_checks": ["Our own mean-field simulations of thermal ALD on one face of the film, every 25 °C from 50 to 650 °C, with rate constants from plane-wave DFT: rev-vdW-DF2's structures and vibrations, and each functional's single points. Doses are 10 Pa of the precursor for 2 s and 100 Pa of each co-reactant for 10 s. optB88-vdW is close kin to rev-vdW-DF2, and RPBE has no dispersion, which can give a molecule a false barrier to landing. The model has only the film's own surface and buries free carbon only where a quantity says so, so it can miss the decomposition that ends a real window. It assumes that by-products never return, so that an uphill cycle can run, that a dose of Si or B limits itself, and that just one layer of a compound film can react in a cycle, and mixes freely. It also assumes that H and a co-reactant's own species don't crowd the precursor's, though in DFT's layers they do. Many windows rest on that, so a note gives rev-vdW-DF2's value with shared crowding where it differs. Each cycle has its own list of steps, whose choice can change a carbon-bearing precursor's growth hundreds of times, and decide whether there is any. A full layer can jam, since a step's products need their whole size in it, which can give a false lack of growth. Growth can be very sensitive to those sizes: making one residue 7% smaller cut one cycle's a hundredfold, and giving fragments that differ only in H their own sizes, in place of one, moved some onsets by over 200 K, in several functionals alike. Growth counts as the film's where it's near its composition, the precursor doesn't go on depositing with its residues, and no one foreign solid stays favoured, with over one atom a nm² of its foreign elements on the face, through all the doses (in unlimited growth, the precursor's) of the last cycle, or of most of the last ones where they swing. One usually is after some dose, so a real film may be impure. Growth doesn't count as self-limited where a longer dose of the precursor, or of a co-reactant with Al or Zn, was found to raise the deposit steeply, to several layers. All four functionals put every checked deposition from a halide, a carbonyl or RuO4 too far uphill, by about half of its enthalpy's mean size, so a lack of growth, or etching, may be false even where they agree. This model missed our pass mark against published processes (70% of each outcome right, and temperatures within 50 K, better than guessing their median and 75% in order). So did an earlier version, whose cases guided its changes. It ran at its own doses, on flat faces, and is fitted to no case, but wasn't built blind to any. Growth counted, self-limited or not, at any temperature that the paper tried, unless one foreign solid stayed favoured. The figures are rev-vdW-DF2's. Its new cases are too few for a pass. Of 6 processes that grew the metal, it grew it in 3, but all of those are just old cases with one more dose. In 6 that grew an oxide or a nitride, it grew no metal, but nothing else either. For 7 precursors, its temperatures of decomposition were a mean 219 K from the published ones (42% of the absolute temperature; +162 K with its sign), or 120 K (23%; +40 K) if their carbon can become graphite, against 85 K for guessing their median. Many of the published ones are only upper bounds, and one is disputed. On the old cases, which are no test of the changes, it grew the metal in 19 of the 24 that did (RPBE in 4, and rev-vdW-DF2 in 2 if every adsorbate crowds every other), and wrongly in 3 of the 11 that didn't. It was off by 78 K (16%; +58 K) in 18 lowest reported temperatures of growth, against 47 K for guessing, and by 267 K (50%; +255 K) in 8 of decomposition, or 126 K (24%; +37 K) with graphite, against 86 K. Temperatures outside 50 to 650 °C count as those ends, and without graphite 9 of the 15 precursors didn't decompose below 650 °C. Most of the processes that grew the metal burn the ligands of Ru, Rh or Ir, and none confirms the model's growth from a chloride, or of a silicide or an aluminide. The model also missed our pass mark on published processes for Co, Cu, Ni, Pt, W and four nitrides, with no silicide or aluminide among them. They were listed beforehand, but the model was then changed after runs on closely related cycles, and a few weren't calculated. In rev-vdW-DF2 it grew the metal in 13 of 15 that did (7 if every adsorbate crowds every other, and 4 in RPBE), though two of those were only a Cu precursor's own decomposition. The count stayed at 13 until more of nitrogen's steps were added, which made it 14, but that came after these results had been seen, so the gain is no test. It grew the metal in just 2 of 12 more that had been set aside as poorer tests. It grew a conducting nitride in 2 of 10 that did, and only from 450 °C. Of 28 that gave an oxide, another nitride or nothing, it wrongly grew the conductor in 11 (4 with that crowding), and nothing in 14. With O₂ or O₃ as the only co-reactant, all 12 processes of Co, Cu, Ni and W really gave oxides, but it gave the metal in 7. It was off by a mean 122 K (23% of the absolute temperature; +89 K with its sign) in 11 lowest reported temperatures of growth, most of all on the nitrides, against 79 K for guessing their median. In 11 temperatures of decomposition, many only bounds and none on Cu or Ni, it was off by 264 K (51%; +264 K), or 135 K (26%; +84 K) with graphite, against 66 K. Those figures count as 650 °C the 2 that didn't grow below that, and the 7 that didn't decompose (1 with graphite)."], "members": [{"member": "Mo((CH3)3CN)2(N(CH3)2)2", "note": "No temperature can be given in RPBE. With shared crowding, 573 K. In the model all sites are alike, and each fragment and top has the best place that was found, so on this face every site can act as the step's edge, and the terraces have no paths of their own. The precursor's carbon has no sink in the model's main runs, so any that stays shuts the face, and limits the growth by assumption. A lack of deposition by the precursor alone, or a window's upper end, is therefore no sign that it's stable. In the other limit, if its carbon can also become graphite with no barrier, which may be too easy, the precursor alone first goes on depositing at 325 °C in rev-vdW-DF2. Only bare C atoms and chains become graphite, so any other fragments can jam the face, and delay that by over 100 K. Near or below the simulated amounts of C*, DFT's layers rebuild the face or react, so their saturation is unsure, and a real face may go on reacting.", "rev-vdW-DF2": 598.0, "r²SCAN+rVV10": 598.0, "optB88-vdW": 598.0}, {"member": "Mo(C6H6)2", "note": "In the model all sites are alike, and each fragment and top has the best place that was found, so on this face every site can act as the step's edge, and the terraces have no paths of their own. As the precursor lands, a ligand already lets go of much of its hold on the metal, so its binding includes that, and its first barriers aren't those of the whole molecule. Whether a search finds such a form is partly chance, and can make similar precursors' binding differ by over 2 eV. The precursor's carbon has no sink in the model's main runs, so any that stays shuts the face, and limits the growth by assumption. A lack of deposition by the precursor alone, or a window's upper end, is therefore no sign that it's stable. In the other limit, if its carbon can also become graphite with no barrier, which may be too easy, the precursor alone first goes on depositing at 150 °C in rev-vdW-DF2. Only bare C atoms and chains become graphite, so any other fragments can jam the face, and delay that by over 100 K. Near or below the simulated amounts of C*, DFT's layers rebuild the face or react, so their saturation is unsure, and a real face may go on reacting.", "r²SCAN+rVV10": 473.0}, {"member": "Mo(CH2CHCH2)Cp(CO)2", "note": "In the model all sites are alike, and each fragment and top has the best place that was found, so on this face every site can act as the step's edge, and the terraces have no paths of their own. As the precursor lands, a ligand already lets go of much of its hold on the metal, so its binding includes that, and its first barriers aren't those of the whole molecule. Whether a search finds such a form is partly chance, and can make similar precursors' binding differ by over 2 eV. The precursor's carbon has no sink in the model's main runs, so any that stays shuts the face, and limits the growth by assumption. A lack of deposition by the precursor alone, or a window's upper end, is therefore no sign that it's stable. In the other limit, if its carbon can also become graphite with no barrier, which may be too easy, the precursor alone first goes on depositing at 150 °C in rev-vdW-DF2. Only bare C atoms and chains become graphite, so any other fragments can jam the face, and delay that by over 100 K. Near or below the simulated amounts of C* and O*, DFT's layers rebuild the face or react, so their saturation is unsure, and a real face may go on reacting."}, {"member": "Mo(CO)6", "note": "Perhaps lower in RPBE. In the model all sites are alike, and each fragment and top has the best place that was found, so on this face every site can act as the step's edge, and the terraces have no paths of their own. The precursor's carbon has no sink in the model's main runs, so any that stays shuts the face, and limits the growth by assumption. A lack of deposition by the precursor alone, or a window's upper end, is therefore no sign that it's stable. In the other limit, if its carbon can also become graphite with no barrier, which may be too easy, the precursor alone first goes on depositing at 100 °C in rev-vdW-DF2. Only bare C atoms and chains become graphite, so any other fragments can jam the face, and delay that by over 100 K. Near or below the simulated amounts of C* and O*, DFT's layers rebuild the face or react, so their saturation is unsure, and a real face may go on reacting."}, {"member": "Mo(N(CH3)2)4", "note": "No temperature can be given in RPBE. In the model all sites are alike, and each fragment and top has the best place that was found, so on this face every site can act as the step's edge, and the terraces have no paths of their own. The precursor's carbon has no sink in the model's main runs, so any that stays shuts the face, and limits the growth by assumption. A lack of deposition by the precursor alone, or a window's upper end, is therefore no sign that it's stable. In the other limit, if its carbon can also become graphite with no barrier, which may be too easy, the precursor alone first goes on depositing at 300 °C in rev-vdW-DF2. Only bare C atoms and chains become graphite, so any other fragments can jam the face, and delay that by over 100 K. Near or below the simulated amounts of C*, DFT's layers rebuild the face or react, so their saturation is unsure, and a real face may go on reacting.", "rev-vdW-DF2": 573.0, "r²SCAN+rVV10": 573.0, "optB88-vdW": 573.0}, {"member": "Mo(PhEt)2", "note": "Perhaps lower in RPBE. In the model all sites are alike, and each fragment and top has the best place that was found, so on this face every site can act as the step's edge, and the terraces have no paths of their own. As the precursor lands, a ligand already lets go of much of its hold on the metal, so its binding includes that, and its first barriers aren't those of the whole molecule. Whether a search finds such a form is partly chance, and can make similar precursors' binding differ by over 2 eV. The precursor's carbon has no sink in the model's main runs, so any that stays shuts the face, and limits the growth by assumption. A lack of deposition by the precursor alone, or a window's upper end, is therefore no sign that it's stable. Only bare C atoms and chains become graphite, so any other fragments can jam the face, and delay that by over 100 K. Near or below the simulated amounts of C*, DFT's layers rebuild the face or react, so their saturation is unsure, and a real face may go on reacting."}, {"member": "MoCp(CO)2(NO)", "note": "In the model all sites are alike, and each fragment and top has the best place that was found, so on this face every site can act as the step's edge, and the terraces have no paths of their own. The precursor's carbon has no sink in the model's main runs, so any that stays shuts the face, and limits the growth by assumption. A lack of deposition by the precursor alone, or a window's upper end, is therefore no sign that it's stable. In the other limit, if its carbon can also become graphite with no barrier, which may be too easy, the precursor alone first goes on depositing at 525 °C in rev-vdW-DF2. Only bare C atoms and chains become graphite, so any other fragments can jam the face, and delay that by over 100 K. Near or below the simulated amounts of C*, N* and O*, DFT's layers rebuild the face or react, so their saturation is unsure, and a real face may go on reacting.", "rev-vdW-DF2": 798.0, "r²SCAN+rVV10": 873.0, "optB88-vdW": 798.0, "RPBE": 673.0}, {"member": "MoH2Cp2", "note": "In the model all sites are alike, and each fragment and top has the best place that was found, so on this face every site can act as the step's edge, and the terraces have no paths of their own. As the precursor lands, a ligand already lets go of much of its hold on the metal, so its binding includes that, and its first barriers aren't those of the whole molecule. Whether a search finds such a form is partly chance, and can make similar precursors' binding differ by over 2 eV. The precursor's carbon has no sink in the model's main runs, so any that stays shuts the face, and limits the growth by assumption. A lack of deposition by the precursor alone, or a window's upper end, is therefore no sign that it's stable. In the other limit, if its carbon can also become graphite with no barrier, which may be too easy, the precursor alone first goes on depositing at 150 °C in rev-vdW-DF2. Only bare C atoms and chains become graphite, so any other fragments can jam the face, and delay that by over 100 K.", "r²SCAN+rVV10": 473.0}, {"member": "MoO2(acac)2", "note": "In the model all sites are alike, and each fragment and top has the best place that was found, so on this face every site can act as the step's edge, and the terraces have no paths of their own. As the precursor lands, a ligand already lets go of much of its hold on the metal, so its binding includes that, and its first barriers aren't those of the whole molecule. Whether a search finds such a form is partly chance, and can make similar precursors' binding differ by over 2 eV. The precursor's carbon has no sink in the model's main runs, so any that stays shuts the face, and limits the growth by assumption. A lack of deposition by the precursor alone, or a window's upper end, is therefore no sign that it's stable. In the other limit, if its carbon can also become graphite with no barrier, which may be too easy, the precursor alone first goes on depositing at 500 °C in rev-vdW-DF2. Only bare C atoms and chains become graphite, so any other fragments can jam the face, and delay that by over 100 K. Near or below the simulated amounts of C* and O*, DFT's layers rebuild the face or react, so their saturation is unsure, and a real face may go on reacting.", "rev-vdW-DF2": 773.0, "r²SCAN+rVV10": 823.0, "optB88-vdW": 773.0}]}, {"quantity": "the width of the film's window of self-limited growth up to 400 °C, in K (25 for each temperature in it)", "methods_and_checks": ["Our own mean-field simulations of thermal ALD on one face of the film, every 25 °C from 50 to 650 °C, with rate constants from plane-wave DFT: rev-vdW-DF2's structures and vibrations, and each functional's single points. Doses are 10 Pa of the precursor for 2 s and 100 Pa of each co-reactant for 10 s. optB88-vdW is close kin to rev-vdW-DF2, and RPBE has no dispersion, which can give a molecule a false barrier to landing. The model has only the film's own surface and buries free carbon only where a quantity says so, so it can miss the decomposition that ends a real window. It assumes that by-products never return, so that an uphill cycle can run, that a dose of Si or B limits itself, and that just one layer of a compound film can react in a cycle, and mixes freely. It also assumes that H and a co-reactant's own species don't crowd the precursor's, though in DFT's layers they do. Many windows rest on that, so a note gives rev-vdW-DF2's value with shared crowding where it differs. Each cycle has its own list of steps, whose choice can change a carbon-bearing precursor's growth hundreds of times, and decide whether there is any. A full layer can jam, since a step's products need their whole size in it, which can give a false lack of growth. Growth can be very sensitive to those sizes: making one residue 7% smaller cut one cycle's a hundredfold, and giving fragments that differ only in H their own sizes, in place of one, moved some onsets by over 200 K, in several functionals alike. Growth counts as the film's where it's near its composition, the precursor doesn't go on depositing with its residues, and no one foreign solid stays favoured, with over one atom a nm² of its foreign elements on the face, through all the doses (in unlimited growth, the precursor's) of the last cycle, or of most of the last ones where they swing. One usually is after some dose, so a real film may be impure. Growth doesn't count as self-limited where a longer dose of the precursor, or of a co-reactant with Al or Zn, was found to raise the deposit steeply, to several layers. All four functionals put every checked deposition from a halide, a carbonyl or RuO4 too far uphill, by about half of its enthalpy's mean size, so a lack of growth, or etching, may be false even where they agree. This model missed our pass mark against published processes (70% of each outcome right, and temperatures within 50 K, better than guessing their median and 75% in order). So did an earlier version, whose cases guided its changes. It ran at its own doses, on flat faces, and is fitted to no case, but wasn't built blind to any. Growth counted, self-limited or not, at any temperature that the paper tried, unless one foreign solid stayed favoured. The figures are rev-vdW-DF2's. Its new cases are too few for a pass. Of 6 processes that grew the metal, it grew it in 3, but all of those are just old cases with one more dose. In 6 that grew an oxide or a nitride, it grew no metal, but nothing else either. For 7 precursors, its temperatures of decomposition were a mean 219 K from the published ones (42% of the absolute temperature; +162 K with its sign), or 120 K (23%; +40 K) if their carbon can become graphite, against 85 K for guessing their median. Many of the published ones are only upper bounds, and one is disputed. On the old cases, which are no test of the changes, it grew the metal in 19 of the 24 that did (RPBE in 4, and rev-vdW-DF2 in 2 if every adsorbate crowds every other), and wrongly in 3 of the 11 that didn't. It was off by 78 K (16%; +58 K) in 18 lowest reported temperatures of growth, against 47 K for guessing, and by 267 K (50%; +255 K) in 8 of decomposition, or 126 K (24%; +37 K) with graphite, against 86 K. Temperatures outside 50 to 650 °C count as those ends, and without graphite 9 of the 15 precursors didn't decompose below 650 °C. Most of the processes that grew the metal burn the ligands of Ru, Rh or Ir, and none confirms the model's growth from a chloride, or of a silicide or an aluminide. The model also missed our pass mark on published processes for Co, Cu, Ni, Pt, W and four nitrides, with no silicide or aluminide among them. They were listed beforehand, but the model was then changed after runs on closely related cycles, and a few weren't calculated. In rev-vdW-DF2 it grew the metal in 13 of 15 that did (7 if every adsorbate crowds every other, and 4 in RPBE), though two of those were only a Cu precursor's own decomposition. The count stayed at 13 until more of nitrogen's steps were added, which made it 14, but that came after these results had been seen, so the gain is no test. It grew the metal in just 2 of 12 more that had been set aside as poorer tests. It grew a conducting nitride in 2 of 10 that did, and only from 450 °C. Of 28 that gave an oxide, another nitride or nothing, it wrongly grew the conductor in 11 (4 with that crowding), and nothing in 14. With O₂ or O₃ as the only co-reactant, all 12 processes of Co, Cu, Ni and W really gave oxides, but it gave the metal in 7. It was off by a mean 122 K (23% of the absolute temperature; +89 K with its sign) in 11 lowest reported temperatures of growth, most of all on the nitrides, against 79 K for guessing their median. In 11 temperatures of decomposition, many only bounds and none on Cu or Ni, it was off by 264 K (51%; +264 K), or 135 K (26%; +84 K) with graphite, against 66 K. Those figures count as 650 °C the 2 that didn't grow below that, and the 7 that didn't decompose (1 with graphite)."], "members": [{"member": "Mo((CH3)3CN)2(N(CH3)2)2", "note": "With shared crowding, 0 K. The precursor's own deposition leaves 0 K of rev-vdW-DF2's window if its carbon can also become graphite with no barrier. At 400 °C rev-vdW-DF2 favours solid MoC after Mo((CH3)3CN)2(N(CH3)2)2, by 0.27 eV an atom; and MoO2 after O2, by 1.51 eV an atom. The model keeps such atoms on top, for another dose to remove, so a real film may be less pure, or that solid. With O2 or O3 alone, all 12 checked published processes of Co, Cu, Ni and W gave oxides, which can't grow in these cycles, so the growth of metallic Mo is probably false. In the model all sites are alike, and each fragment and top has the best place that was found, so on this face every site can act as the step's edge, and the terraces have no paths of their own. The precursor's carbon has no sink in the model's main runs, so any that stays shuts the face, and limits the growth by assumption. A lack of deposition by the precursor alone, or a window's upper end, is therefore no sign that it's stable. In the other limit, if its carbon can also become graphite with no barrier, which may be too easy, the precursor alone first goes on depositing at 325 °C in rev-vdW-DF2. Only bare C atoms and chains become graphite, so any other fragments can jam the face, and delay that by over 100 K. Near or below the simulated amounts of C* and O*, DFT's layers rebuild the face or react, so their saturation is unsure, and a real face may go on reacting.", "rev-vdW-DF2": 50.0, "r²SCAN+rVV10": 25.0, "optB88-vdW": 50.0, "RPBE": 0.0}, {"member": "Mo(C6H6)2", "note": "With shared crowding, 0 K. The precursor's own deposition leaves 0 K of rev-vdW-DF2's window if its carbon can also become graphite with no barrier. At 375 °C rev-vdW-DF2 favours solid C after Mo(C6H6)2, by 0.42 eV an atom; and MoO2 after O2, by 1.53 eV an atom. The model keeps such atoms on top, for another dose to remove, so a real film may be less pure, or that solid. With O2 or O3 alone, all 12 checked published processes of Co, Cu, Ni and W gave oxides, which can't grow in these cycles, so the growth of metallic Mo is probably false. In the model all sites are alike, and each fragment and top has the best place that was found, so on this face every site can act as the step's edge, and the terraces have no paths of their own. As the precursor lands, a ligand already lets go of much of its hold on the metal, so its binding includes that, and its first barriers aren't those of the whole molecule. Whether a search finds such a form is partly chance, and can make similar precursors' binding differ by over 2 eV. The precursor's carbon has no sink in the model's main runs, so any that stays shuts the face, and limits the growth by assumption. A lack of deposition by the precursor alone, or a window's upper end, is therefore no sign that it's stable. In the other limit, if its carbon can also become graphite with no barrier, which may be too easy, the precursor alone first goes on depositing at 150 °C in rev-vdW-DF2. Only bare C atoms and chains become graphite, so any other fragments can jam the face, and delay that by over 100 K. MoO3 leaves as fast as its vapour pressure in the model allows at 300 to 350 °C in RPBE. That rate is an upper bound, and the pressure can be several powers of ten off, so any etching, onset or end of growth there is unsure. Near or below the simulated amounts of C* and O*, DFT's layers rebuild the face or react, so their saturation is unsure, and a real face may go on reacting.", "r²SCAN+rVV10": 25.0, "optB88-vdW": 50.0}, {"member": "Mo(CH2CHCH2)Cp(CO)2", "note": "With shared crowding, 0 K. The precursor's own deposition leaves 100 K of rev-vdW-DF2's window if its carbon can also become graphite with no barrier. At 350 °C rev-vdW-DF2 favours solid C after Mo(CH2CHCH2)Cp(CO)2, by 0.58 eV an atom; and MoO2 after O2, by 1.55 eV an atom. The model keeps such atoms on top, for another dose to remove, so a real film may be less pure, or that solid. With O2 or O3 alone, all 12 checked published processes of Co, Cu, Ni and W gave oxides, which can't grow in these cycles, so the growth of metallic Mo is probably false. In the model all sites are alike, and each fragment and top has the best place that was found, so on this face every site can act as the step's edge, and the terraces have no paths of their own. As the precursor lands, a ligand already lets go of much of its hold on the metal, so its binding includes that, and its first barriers aren't those of the whole molecule. Whether a search finds such a form is partly chance, and can make similar precursors' binding differ by over 2 eV. The precursor's carbon has no sink in the model's main runs, so any that stays shuts the face, and limits the growth by assumption. A lack of deposition by the precursor alone, or a window's upper end, is therefore no sign that it's stable. In the other limit, if its carbon can also become graphite with no barrier, which may be too easy, the precursor alone first goes on depositing at 150 °C in rev-vdW-DF2. Only bare C atoms and chains become graphite, so any other fragments can jam the face, and delay that by over 100 K. MoO3 leaves as fast as its vapour pressure in the model allows at 300 to 375 °C in RPBE. That rate is an upper bound, and the pressure can be several powers of ten off, so any etching, onset or end of growth there is unsure. At 150 °C in r²SCAN+rVV10 the cycles don't settle, but swing, and their mean is given. Such swings need the model's uniform layer, and may not be real. Up to 400 °C the film is etched as MoO3 in only some functionals (350 to 400 °C in RPBE), so that may be their error. At 350 °C that gas's vapour pressure is about 1e-16 Pa in rev-vdW-DF2, 1e-20 Pa in r²SCAN+rVV10, 1e-17 Pa in optB88-vdW and 1e-5 Pa in RPBE. Near or below the simulated amounts of C* and O*, DFT's layers rebuild the face or react, so their saturation is unsure, and a real face may go on reacting.", "rev-vdW-DF2": 125.0, "optB88-vdW": 125.0, "RPBE": 100.0}, {"member": "Mo(CO)6", "note": "With O2 or O3 alone, all 12 checked published processes of Co, Cu, Ni and W gave oxides, which can't grow in these cycles, so the growth of metallic Mo is probably false. In the model all sites are alike, and each fragment and top has the best place that was found, so on this face every site can act as the step's edge, and the terraces have no paths of their own. The precursor's carbon has no sink in the model's main runs, so any that stays shuts the face, and limits the growth by assumption. A lack of deposition by the precursor alone, or a window's upper end, is therefore no sign that it's stable. In the other limit, if its carbon can also become graphite with no barrier, which may be too easy, the precursor alone first goes on depositing at 100 °C in rev-vdW-DF2. Only bare C atoms and chains become graphite, so any other fragments can jam the face, and delay that by over 100 K. MoO3 leaves as fast as its vapour pressure in the model allows at 300 to 375 °C in RPBE. That rate is an upper bound, and the pressure can be several powers of ten off, so any etching, onset or end of growth there is unsure. Near or below the simulated amounts of C* and O*, DFT's layers rebuild the face or react, so their saturation is unsure, and a real face may go on reacting.", "rev-vdW-DF2": 0.0, "r²SCAN+rVV10": 0.0, "optB88-vdW": 0.0, "RPBE": 0.0}, {"member": "Mo(N(CH3)2)4", "note": "With shared crowding, 0 K. The precursor's own deposition leaves 0 K of rev-vdW-DF2's window if its carbon can also become graphite with no barrier. At 375 °C rev-vdW-DF2 favours solid MoC after Mo(N(CH3)2)4, by 0.31 eV an atom; and MoO2 after O2, by 1.53 eV an atom. The model keeps such atoms on top, for another dose to remove, so a real film may be less pure, or that solid. With O2 or O3 alone, all 12 checked published processes of Co, Cu, Ni and W gave oxides, which can't grow in these cycles, so the growth of metallic Mo is probably false. In the model all sites are alike, and each fragment and top has the best place that was found, so on this face every site can act as the step's edge, and the terraces have no paths of their own. The precursor's carbon has no sink in the model's main runs, so any that stays shuts the face, and limits the growth by assumption. A lack of deposition by the precursor alone, or a window's upper end, is therefore no sign that it's stable. In the other limit, if its carbon can also become graphite with no barrier, which may be too easy, the precursor alone first goes on depositing at 300 °C in rev-vdW-DF2. Only bare C atoms and chains become graphite, so any other fragments can jam the face, and delay that by over 100 K. Near or below the simulated amounts of C* and O*, DFT's layers rebuild the face or react, so their saturation is unsure, and a real face may go on reacting.", "r²SCAN+rVV10": 25.0, "optB88-vdW": 50.0, "RPBE": 0.0}, {"member": "Mo(PhEt)2", "note": "With shared crowding, 0 K. The precursor's own deposition leaves 0 K of rev-vdW-DF2's window if its carbon can also become graphite with no barrier. At 375 °C rev-vdW-DF2 favours solid MoC after Mo(PhEt)2, by 0.30 eV an atom; and MoO2 after O2, by 1.53 eV an atom. The model keeps such atoms on top, for another dose to remove, so a real film may be less pure, or that solid. With O2 or O3 alone, all 12 checked published processes of Co, Cu, Ni and W gave oxides, which can't grow in these cycles, so the growth of metallic Mo is probably false. In the model all sites are alike, and each fragment and top has the best place that was found, so on this face every site can act as the step's edge, and the terraces have no paths of their own. As the precursor lands, a ligand already lets go of much of its hold on the metal, so its binding includes that, and its first barriers aren't those of the whole molecule. Whether a search finds such a form is partly chance, and can make similar precursors' binding differ by over 2 eV. The precursor's carbon has no sink in the model's main runs, so any that stays shuts the face, and limits the growth by assumption. A lack of deposition by the precursor alone, or a window's upper end, is therefore no sign that it's stable. Only bare C atoms and chains become graphite, so any other fragments can jam the face, and delay that by over 100 K. MoO3 leaves as fast as its vapour pressure in the model allows at 300 to 375 °C in RPBE. That rate is an upper bound, and the pressure can be several powers of ten off, so any etching, onset or end of growth there is unsure. Growth counts as self-limited at 500 to 525 °C in RPBE, though it's unlimited at a lower temperature. Only thresholds tell the two apart, so it may still rise in step with the dose. Up to 400 °C the film is etched as MoO3 in only some functionals (375 °C in RPBE), so that may be their error. At 375 °C that gas's vapour pressure is about 1e-15 Pa in rev-vdW-DF2, 1e-18 Pa in r²SCAN+rVV10, 1e-16 Pa in optB88-vdW and 1e-4 Pa in RPBE. Near or below the simulated amounts of C* and O*, DFT's layers rebuild the face or react, so their saturation is unsure, and a real face may go on reacting.", "r²SCAN+rVV10": 0.0, "optB88-vdW": 0.0, "RPBE": 0.0}, {"member": "MoCl4", "note": "In the model all sites are alike, and each fragment and top has the best place that was found, so on this face every site can act as the step's edge, and the terraces have no paths of their own. Near or below the simulated amounts of O*, DFT's layers rebuild the face or react, so their saturation is unsure, and a real face may go on reacting.", "rev-vdW-DF2": 0.0, "r²SCAN+rVV10": 0.0, "optB88-vdW": 0.0, "RPBE": 0.0}, {"member": "MoCl5", "note": "In the model all sites are alike, and each fragment and top has the best place that was found, so on this face every site can act as the step's edge, and the terraces have no paths of their own. Near or below the simulated amounts of O*, DFT's layers rebuild the face or react, so their saturation is unsure, and a real face may go on reacting.", "rev-vdW-DF2": 0.0, "r²SCAN+rVV10": 0.0, "optB88-vdW": 0.0, "RPBE": 0.0}, {"member": "MoCp(CO)2(NO)", "note": "With shared crowding, 0 K. At 350 °C rev-vdW-DF2 favours solid C after MoCp(CO)2(NO), by 0.80 eV an atom; and MoO2 after O2, by 1.55 eV an atom. The model keeps such atoms on top, for another dose to remove, so a real film may be less pure, or that solid. With O2 or O3 alone, all 12 checked published processes of Co, Cu, Ni and W gave oxides, which can't grow in these cycles, so the growth of metallic Mo is probably false. In the model all sites are alike, and each fragment and top has the best place that was found, so on this face every site can act as the step's edge, and the terraces have no paths of their own. The precursor's carbon has no sink in the model's main runs, so any that stays shuts the face, and limits the growth by assumption. A lack of deposition by the precursor alone, or a window's upper end, is therefore no sign that it's stable. In the other limit, if its carbon can also become graphite with no barrier, which may be too easy, the precursor alone first goes on depositing at 525 °C in rev-vdW-DF2. Only bare C atoms and chains become graphite, so any other fragments can jam the face, and delay that by over 100 K. MoO3 leaves as fast as its vapour pressure in the model allows at 300 to 375 °C in RPBE. That rate is an upper bound, and the pressure can be several powers of ten off, so any etching, onset or end of growth there is unsure. At 250 °C in optB88-vdW, where no growth is given, Mo starts to deposit within 200 more cycles, though perhaps not as the pure film. A functional was run so long at one temperature at most, so growth may start late at others too. At 200 °C in rev-vdW-DF2; 275 °C in optB88-vdW the cycles don't settle, but swing, and their mean is given. Such swings need the model's uniform layer, and may not be real. Near or below the simulated amounts of C*, N* and O*, DFT's layers rebuild the face or react, so their saturation is unsure, and a real face may go on reacting.", "rev-vdW-DF2": 125.0, "r²SCAN+rVV10": 50.0, "optB88-vdW": 100.0, "RPBE": 100.0}, {"member": "MoH2Cp2", "note": "With shared crowding, 0 K. The precursor's own deposition leaves 0 K of rev-vdW-DF2's window if its carbon can also become graphite with no barrier. At 350 °C rev-vdW-DF2 favours solid C after MoH2Cp2, by 0.66 eV an atom; and MoO2 after O2, by 1.55 eV an atom. The model keeps such atoms on top, for another dose to remove, so a real film may be less pure, or that solid. With O2 or O3 alone, all 12 checked published processes of Co, Cu, Ni and W gave oxides, which can't grow in these cycles, so the growth of metallic Mo is probably false. In the model all sites are alike, and each fragment and top has the best place that was found, so on this face every site can act as the step's edge, and the terraces have no paths of their own. As the precursor lands, a ligand already lets go of much of its hold on the metal, so its binding includes that, and its first barriers aren't those of the whole molecule. Whether a search finds such a form is partly chance, and can make similar precursors' binding differ by over 2 eV. The precursor's carbon has no sink in the model's main runs, so any that stays shuts the face, and limits the growth by assumption. A lack of deposition by the precursor alone, or a window's upper end, is therefore no sign that it's stable. In the other limit, if its carbon can also become graphite with no barrier, which may be too easy, the precursor alone first goes on depositing at 150 °C in rev-vdW-DF2. Only bare C atoms and chains become graphite, so any other fragments can jam the face, and delay that by over 100 K. MoO3 leaves as fast as its vapour pressure in the model allows at 300 to 375 °C in RPBE. That rate is an upper bound, and the pressure can be several powers of ten off, so any etching, onset or end of growth there is unsure. At 100 °C in rev-vdW-DF2 the cycles don't settle, but swing, and their mean is given. Such swings need the model's uniform layer, and may not be real. Up to 400 °C the film is etched as MoO3 in only some functionals (350 to 400 °C in RPBE), so that may be their error. At 350 °C that gas's vapour pressure is about 1e-16 Pa in rev-vdW-DF2, 1e-20 Pa in r²SCAN+rVV10, 1e-17 Pa in optB88-vdW and 1e-5 Pa in RPBE. Near or below the simulated amounts of O*, DFT's layers rebuild the face or react, so their saturation is unsure, and a real face may go on reacting.", "rev-vdW-DF2": 125.0, "optB88-vdW": 125.0}, {"member": "MoO2(acac)2", "note": "In the model all sites are alike, and each fragment and top has the best place that was found, so on this face every site can act as the step's edge, and the terraces have no paths of their own. As the precursor lands, a ligand already lets go of much of its hold on the metal, so its binding includes that, and its first barriers aren't those of the whole molecule. Whether a search finds such a form is partly chance, and can make similar precursors' binding differ by over 2 eV. The precursor's carbon has no sink in the model's main runs, so any that stays shuts the face, and limits the growth by assumption. A lack of deposition by the precursor alone, or a window's upper end, is therefore no sign that it's stable. In the other limit, if its carbon can also become graphite with no barrier, which may be too easy, the precursor alone first goes on depositing at 500 °C in rev-vdW-DF2. Only bare C atoms and chains become graphite, so any other fragments can jam the face, and delay that by over 100 K. Near or below the simulated amounts of C* and O*, DFT's layers rebuild the face or react, so their saturation is unsure, and a real face may go on reacting.", "rev-vdW-DF2": 0.0, "r²SCAN+rVV10": 0.0, "optB88-vdW": 0.0, "RPBE": 0.0}, {"member": "MoO2Br2", "note": "In the model all sites are alike, and each fragment and top has the best place that was found, so on this face every site can act as the step's edge, and the terraces have no paths of their own. Near or below the simulated amounts of O*, DFT's layers rebuild the face or react, so their saturation is unsure, and a real face may go on reacting.", "rev-vdW-DF2": 0.0, "r²SCAN+rVV10": 0.0, "optB88-vdW": 0.0, "RPBE": 0.0}, {"member": "MoO2Cl2", "note": "In the model all sites are alike, and each fragment and top has the best place that was found, so on this face every site can act as the step's edge, and the terraces have no paths of their own. Near or below the simulated amounts of O*, DFT's layers rebuild the face or react, so their saturation is unsure, and a real face may go on reacting.", "rev-vdW-DF2": 0.0, "r²SCAN+rVV10": 0.0, "optB88-vdW": 0.0, "RPBE": 0.0}, {"member": "MoO2I2", "note": "In the model all sites are alike, and each fragment and top has the best place that was found, so on this face every site can act as the step's edge, and the terraces have no paths of their own. MoO3 leaves as fast as its vapour pressure in the model allows at 650 °C in rev-vdW-DF2. That rate is an upper bound, and the pressure can be several powers of ten off, so any etching, onset or end of growth there is unsure. In rev-vdW-DF2 MoO2I2's dose is over 10,000 times its vapour pressure at 50 to 75 °C, so it would probably just condense there. The model doesn't let it, so any growth there may be false. Near or below the simulated amounts of O*, DFT's layers rebuild the face or react, so their saturation is unsure, and a real face may go on reacting.", "rev-vdW-DF2": 0.0, "r²SCAN+rVV10": 0.0, "optB88-vdW": 0.0, "RPBE": 0.0}, {"member": "MoOCl4", "note": "In the model all sites are alike, and each fragment and top has the best place that was found, so on this face every site can act as the step's edge, and the terraces have no paths of their own. Near or below the simulated amounts of O*, DFT's layers rebuild the face or react, so their saturation is unsure, and a real face may go on reacting.", "rev-vdW-DF2": 0.0, "r²SCAN+rVV10": 0.0, "optB88-vdW": 0.0, "RPBE": 0.0}]}]}